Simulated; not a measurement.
{"reaction": "Ru(acac)2(CO) + H2 → RuH2(acac)2(CO)", "what": "Oxidative addition in the gas: the metal inserts into the H–H bond of H2.", "abbreviations": {"acac": "acetylacetonate, C5H7O2"}, "about": "One reaction of two uncharged molecules in the gas. The first is a precursor for atomic layer or chemical vapour deposition, a fragment of one or the product of its earlier exchanges, and the other a co-reactant, etchant, by-product or radical that it may meet. Such reactions run where doses overlap, and are only analogues of those on a surface. The reaction was listed by rule, so the same pair may react faster in another way, and its molecules may never have been made. Each is taken as a monomer, though some, such as BH3 and many of Al's, dimerise. Formulas show which atoms are joined, and no multiple bonds.", "method": {"program": "PySCF 2.15.1, in Gaussian basis sets with density fitting. Elements beyond Kr have scalar-relativistic core potentials, and lighter ones no relativity.", "search": "The learned potential OrbMol-v2 searched each molecule's shapes, conformers and spins. It sought the path from random guesses with the bonds half made, and by drawing the free molecules together, and followed each saddle down on both sides. Isomers of one complex are taken to interconvert freely.", "structures": "The lowest few forms of each molecule and the lowest path's saddles were relaxed in ωB97X-D3(BJ), in def2-TZVP with def2-SVP on C and H. So were that path's intermediates, and the reactants' complex and the deepest one where the potential binds them by over 34 kJ/mol, in one whole spin. That functional also gave the harmonic vibrations (by finite differences), the dipoles, the Mayer bond orders and the Hirshfeld charges, whose free atoms are spherical, spin-restricted Hartree–Fock ones.", "energies": "Single points on those structures in def2-TZVPD, with no counterpoise correction. ωB97M-V is the main method, and each molecule has the spin that is lowest in it. Open shells are unrestricted, and so is a singlet saddle, pair's complex or molecule with a partly filled d shell, where ωB97X-D3(BJ) finds that lower. Those states were tested for stability only in that functional, from which the others start. The d⁰ molecules of Cr, Ru and Os were tested too, unless a doubt says otherwise, but are taken as open shells only where all four functionals prefer that by 8 kJ/mol or more, since exact exchange favours it. Other singlet molecules are restricted and untested. r²SCAN has no exact exchange, and usually puts barriers too low. Spin–orbit coupling is left out, but for the levels of free O, OH and halogen atoms, which are from separate first-order PBE0 runs in our DFT code.", "thermal_terms": "Ideal gases at 1 bar, of rigid rotors with unscaled harmonic vibrations, each in one conformer. The entropy of modes under about 100 cm⁻¹ is damped by Grimme's formula. All the methods share these terms."}, "known_errors": ["Against measurements on small molecules, ωB97M-V missed three of our five marks. Its reaction enthalpies are off by 7 kJ/mol on average (8%) in 27 cases with no transition metal, which passed, and by 20 (24%) in 14 with one, which missed. Its 16 rates of abstraction are off threefold on average, which passed. Its 12 other rates are off twentyfold, and their changes between like cases by 106%, which missed. The worst are its only two of transition metals: Ti(NMe2)4 with NH3 is ten million times too slow, for no known reason, and Fe(CO)4 with H2, which changes spin, 20,000 times too fast. Its 20 activation energies are off by 7 kJ/mol (42%), which missed. In that order CCSD(T), which lacks that Ti case, is off by 6%, 16%, elevenfold, eightfold and 21%. Four more cases have no calculated rate. Nearly all the rates are of silanes and germanes, and none is of Mo, W, Ru, Rh or Ir, nor of an exchange between centres, a silylation, an addition to an oxo or a transfer of O.", "In 47 random cases with a rate, most of them small, a separate search from other random starts gave one over ten times higher in 1 (2%), by 300,000 times, and over ten times lower in 2.", "DFT refines only the potential's lowest saddle for a stage, unless that fails. "], "molecules": {"Ru(acac)2(CO)": {"spin": "singlet", "charges_e": ["Ru +0.49"], "dipole_D": 1.75, "symmetry_number": 2}, "H2": {"spin": "singlet", "reacting_bonds": ["H–H 0.76 Å, order 1.00"], "dipole_D": 0.0, "symmetry_number": 2}, "RuH2(acac)2(CO)": {"spin": "singlet", "reacting_bonds": ["Ru–H 1.60 Å, order 0.69"], "charges_e": ["Ru +0.45"], "dipole_D": 3.1, "symmetry_number": 2}}, "the_parted_bond_in_the_product": "H–H 2.70 Å, order 0.00", "reaction_enthalpy_at_298_K_kJ_mol": {"ωB97M-V": 31.7, "PW6B95-D3(BJ)": 42.3, "PBE0-D3(BJ)": 25.4, "r²SCAN-D4": 11.0, "range": "31.3 kJ/mol, 113% of their mean size", "signs": "agree"}, "of_which_zero_point_kJ_mol": 16.7, "reaction_entropy_at_298_K_J_mol_K": -119.3, "ωB97M-V_reaction_free_energy_at_1_bar_kJ_mol": {"100 °C": 76.3, "200 °C": 88.8, "300 °C": 101.3, "400 °C": 113.9}, "paths": [{"whole_spin": "singlet", "tries": 312, "path": "None was found, which doesn't show that the reaction is slow.", "lowest_complexes_found": [{"what": "an intermediate with both the old and the new bonds", "enthalpy_over_the_free_reactants_at_298_K_kJ_mol": {"ωB97M-V": -55.2, "PW6B95-D3(BJ)": -41.8, "PBE0-D3(BJ)": -49.2, "r²SCAN-D4": -58.0, "range": "16.2 kJ/mol, 32% of their mean size", "signs": "agree"}, "entropy_at_298_K_J_mol_K": -110.9, "parting": ["H–H 0.85 Å, order 0.65"], "forming": ["Ru–H 1.72 Å, order 0.38", "Ru–H 1.72 Å, order 0.37"], "charge_on_the_first_reactants_atoms_e": -0.07}]}], "doubts": ["Some of these results are doubtful; see the notes after them."], "notes_on_the_results": {"doubts": ["In ωB97X-D3(BJ) RuH2(acac)2(CO) has a singlet form at least 88 kJ/mol lower, in which a new H–H bond has formed, so it may not last."]}, "run_times": ["search over shapes, conformers and spins, with the learned potential OrbMol-v2, 2 runs (31 to 33 atoms): 160 to 521 s each on 16 vCPUs (AMD EPYC).", "ωB97X-D3(BJ) relaxations and vibrations, and single points in four functionals, in PySCF (31 atoms): 7,491 s on 16 vCPUs (Intel Xeon).", "search over shapes, conformers and spins, with the learned potential OrbMol-v2 (2 atoms): 12 s on 4 vCPUs (Intel Xeon).", "ωB97X-D3(BJ) relaxations and vibrations, and single points in four functionals, in PySCF (2 atoms): 8 s on 4 vCPUs (AMD EPYC).", "ωB97X-D3(BJ) relaxations and vibrations, and single points in four functionals, in PySCF (33 atoms): 5,705 s on 32 vCPUs (AMD EPYC).", "search for a reaction's path, with the learned potential OrbMol-v2, 2 runs (33 atoms): 1,771 to 3,094 s each on 16 vCPUs (AMD EPYC).", "ωB97X-D3(BJ) relaxation of a complex, its vibrations, and single points in four functionals, in PySCF, 2 runs (33 atoms): 4,823 to 5,569 s each on 32 vCPUs (AMD EPYC, Intel Xeon)."]}